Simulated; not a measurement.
{"formula": "Zn3(AsO4)2", "space_group": "C2/c", "property": "elastic stiffness", "method": {"name": "r²SCAN, from the stresses under strains of about 1% with the atoms relaxed, at 0 K", "program": "dft", "known_error": "In our tests of r²SCAN on semiconductors and insulators without moments, the bulk modulus was typically 6% from the measured one (167 crystals), and the shear modulus 4%, mostly too high (57)."}, "notes": ["The constants are the independent ones, in Voigt's notation, with x along a and y in the plane of a and b.", "The first three moduli are a polycrystal's, as Hill's means of Reuss's and Voigt's bounds, and they give the sound speeds and the Debye temperature. The hydrostatic bulk modulus is a single crystal's, in the limit of zero pressure. The minimum conductivity is Cahill's estimate of what vibrations alone would carry in the same solid fully disordered, at high temperature, and isn't the crystal's.", "An elastically stable crystal can still have unstable vibrations.", "The remaining notes are on the crystal's structure and ground state.", "The gap in r²SCAN is typically 20 to 30% too narrow, by our tests."], "caution": "Some of these results are doubtful; see the notes after them.", "structure": {"cell": {"a": 8.408, "b": 5.918, "c": 14.674, "beta": 107.53}, "sites": [["Zn", "4e", 0, 0.2506, 0.25], ["Zn", "8f", 0.2552, 0.0646, 0.932], ["As", "8f", 0.1515, 0.0796, 0.6298], ["O", "8f", 0.0267, 0.0333, 0.3567], ["O", "8f", 0.1003, 0.319, 0.567], ["O", "8f", 0.2089, 0.3934, 0.2615], ["O", "8f", 0.2262, 0.1073, 0.0642]], "relaxed_in": "r²SCAN", "starting_structure": "a guess, made by putting other elements into another crystal's structure, and relaxing or resizing it with learned potentials"}, "values": {"bulk_modulus_GPa": 23.8, "shear_modulus_GPa": 17.3, "young_modulus_GPa": 41.7, "poisson_ratio": 0.21, "elastically_stable": true, "elastic_constants_GPa": {"C11": 83.5, "C12": 35.1, "C13": 6.9, "C22": 104, "C23": 26.0, "C33": 14.1, "C44": 33.9, "C55": 15.8, "C66": 25.0, "C15": -8.8, "C25": -7.5, "C35": 1.8, "C46": -10.5}, "density_g_per_cm3": 4.52, "hydrostatic_bulk_modulus_GPa": 10.2, "bulk_modulus_bounds_GPa": [10.2, 37.5], "shear_modulus_bounds_GPa": [10.7, 23.8], "universal_anisotropy_index": 8.8, "bulk_over_shear_modulus": 1.38, "young_moduli_along_x_y_z_GPa": [69.0, 44.8, 6.7], "linear_compressibilities_along_x_y_z_per_TPa": [10.6, -22.8, 110], "longitudinal_sound_speed_km_per_s": 3.22, "transverse_sound_speed_km_per_s": 1.95, "mean_sound_speed_km_per_s": 2.16, "debye_temperature_K": 271, "minimum_lattice_thermal_conductivity_W_per_m_K": 0.7}, "measured": ["Measured on Zn3(AsO4)2 (phase not stated): density 4.913 g/cm³ (288 K)."], "ground_state": {"method": "r²SCAN", "program": "dft", "energy_above_hull_meV_per_atom": 0, "magnetic_order": "none"}, "notes_on_the_results": {"notes": ["The crystal is so anisotropic that its polycrystal's moduli are only a rough guide."]}, "run_times": {"this_property": ["r²SCAN relaxation in a fixed cell for the elastic constants, 9 runs (26 atoms, 64 k-points): from 19 s (2 steps) to 54 s (6 steps) on 16 vCPUs (Intel Xeon), summing to 5.5 min."]}}